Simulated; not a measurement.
{"reaction": "RuCl4 + SiH2 → Ru(SiH2Cl)Cl3", "what": "Insertion in the gas: SiH2 inserts into the Ru–Cl bond.", "about": "One reaction of two uncharged molecules in the gas. The first is a precursor for atomic layer or chemical vapour deposition, a fragment of one or the product of its earlier exchanges, and the other a co-reactant, etchant, by-product or radical that it may meet. Such reactions run where doses overlap, and are only analogues of those on a surface. The reaction was listed by rule, so the same pair may react faster in another way, and its molecules may never have been made. Each is taken as a monomer, though some, such as BH3 and many of Al's, dimerise. Formulas show which atoms are joined, and no multiple bonds.", "method": {"program": "PySCF 2.15.1, in Gaussian basis sets with density fitting. Elements beyond Kr have scalar-relativistic core potentials, and lighter ones no relativity.", "search": "The learned potential OrbMol-v2 searched each molecule's shapes, conformers and spins. It sought the path from random guesses with the bonds half made, and by drawing the free molecules together, and followed each saddle down on both sides. Isomers of one complex are taken to interconvert freely.", "structures": "The lowest few forms of each molecule and the lowest path's saddles were relaxed in ωB97X-D3(BJ), in def2-TZVP with def2-SVP on C and H. So were that path's intermediates, and the reactants' complex and the deepest one where the potential binds them by over 34 kJ/mol, in one whole spin. That functional also gave the harmonic vibrations (by finite differences), the dipoles, the Mayer bond orders and the Hirshfeld charges, whose free atoms are spherical, spin-restricted Hartree–Fock ones. A structure that is marked as repeated is ωB97X-V's instead, as are its vibrations.", "energies": "Single points on those structures in def2-TZVPD, with no counterpoise correction. ωB97M-V is the main method, and each molecule has the spin that is lowest in it. Open shells are unrestricted, and so is a singlet saddle, pair's complex or molecule with a partly filled d shell, where ωB97X-D3(BJ) finds that lower. Those states were tested for stability only in that functional, from which the others start. The d⁰ molecules of Cr, Ru and Os were tested too, unless a doubt says otherwise, but are taken as open shells only where all four functionals prefer that by 8 kJ/mol or more, since exact exchange favours it. Other singlet molecules are restricted and untested. r²SCAN has no exact exchange, and usually puts barriers too low. Spin–orbit coupling is left out, but for the levels of free O, OH and halogen atoms, which are from separate first-order PBE0 runs in our DFT code.", "CCSD(T)": "On restricted Hartree–Fock orbitals with a frozen core, in def2-TZVPP, plus MP2's change on going to def2-QZVPP. It isn't extrapolated to a complete basis. Transition metals' outer s and p shells, and the d shells of Ga to Br and In to I, are correlated in these valence bases with no counterpoise correction, which overbinds their saddles and complexes (by up to 26 kJ/mol, or 39%, in a few tests in MP2).", "thermal_terms": "Ideal gases at 1 bar, of rigid rotors with unscaled harmonic vibrations, each in one conformer. The entropy of modes under about 100 cm⁻¹ is damped by Grimme's formula. All the methods share these terms.", "rates": "Transition-state theory from the free reactants over each saddle, with Eckart's tunnelling. That is in series with their meeting, as hard spheres 5 Å across, and with the products' parting, by detailed balance with such a meeting (or for a single product, with its falling apart at kT/h). They're forward rates, in the limit of high pressure, with any complex in a steady state. An error of 10 kJ/mol changes one eightfold at 300 °C. The shared entropies' error can be tenfold too, and isn't in the spread."}, "known_errors": ["Against measurements on small molecules, ωB97M-V missed three of our five marks. Its reaction enthalpies are off by 7 kJ/mol on average (8%) in 27 cases with no transition metal, which passed, and by 20 (24%) in 14 with one, which missed. Its 16 rates of abstraction are off threefold on average, which passed. Its 12 other rates are off twentyfold, and their changes between like cases by 106%, which missed. The worst are its only two of transition metals: Ti(NMe2)4 with NH3 is ten million times too slow, for no known reason, and Fe(CO)4 with H2, which changes spin, 20,000 times too fast. Its 20 activation energies are off by 7 kJ/mol (42%), which missed. In that order CCSD(T), which lacks that Ti case, is off by 6%, 16%, elevenfold, eightfold and 21%. Four more cases have no calculated rate. Nearly all the rates are of silanes and germanes, and none is of Mo, W, Ru, Rh or Ir, nor of an exchange between centres, a silylation, an addition to an oxo or a transfer of O.", "In 47 random cases with a rate, most of them small, a separate search from other random starts gave one over ten times higher in 1 (2%), by 300,000 times, and over ten times lower in 2.", "DFT refines only the potential's lowest saddle for a stage, unless that fails. "], "molecules": {"RuCl4": {"spin": "singlet", "other_spins_over_it_kJ_mol": {"quintet": {"ωB97M-V": 25.2, "PW6B95-D3(BJ)": 20.9, "PBE0-D3(BJ)": 6.1, "r²SCAN-D4": -11.8}, "triplet": {"ωB97M-V": 33.0, "PW6B95-D3(BJ)": 28.4, "PBE0-D3(BJ)": 22.0, "r²SCAN-D4": 18.0}}, "reacting_bonds": ["Ru–Cl 2.16 Å, order 1.10"], "charges_e": ["Ru +0.51"], "dipole_D": 0.01, "symmetry_number": 12}, "SiH2": {"spin": "singlet", "dipole_D": 0.27, "symmetry_number": 2}, "Ru(SiH2Cl)Cl3": {"spin": "triplet", "other_spins_over_it_kJ_mol": {"singlet": {"ωB97M-V": 11.2, "PW6B95-D3(BJ)": 8.6, "PBE0-D3(BJ)": 12.1, "r²SCAN-D4": 9.7}}, "reacting_bonds": ["Ru–Si 2.33 Å, order 0.93", "Si–Cl 2.05 Å, order 1.14"], "charges_e": ["Ru +0.42", "Si +0.23"], "dipole_D": 0.51, "symmetry_number": 1}}, "the_parted_bond_in_the_product": "Ru–Cl 3.45 Å, order 0.06", "reaction_enthalpy_at_298_K_kJ_mol": {"ωB97M-V": -367.1, "PW6B95-D3(BJ)": -369.2, "PBE0-D3(BJ)": -384.5, "r²SCAN-D4": -379.9, "CCSD(T)": -371.5, "range": "17.4 kJ/mol, 5% of their mean size", "signs": "agree"}, "of_which_zero_point_kJ_mol": 18.3, "reaction_entropy_at_298_K_J_mol_K": -136.1, "ωB97M-V_reaction_free_energy_at_1_bar_kJ_mol": {"100 °C": -315.9, "200 °C": -301.9, "300 °C": -287.9, "400 °C": -274.0}, "paths": [{"whole_spin": "singlet", "tries": 216, "path": "The lowest found, which DFT didn't confirm whole, so it has no rate. A lower one may exist.", "another_search": "Those tries were in two searches, of which the other found no path.", "stages": [{"repeated": "So it was repeated in ωB97X-V, which gave any structure and vibrations here.", "no_saddle_in_DFT": "The potential has one between the reactants' complex and an intermediate with both the old and the new bonds. DFT converged one from it, but its descents didn't reach those minima.", "electronic_energy_of_the_potentials_saddle_over_the_free_reactants_kJ_mol": {"ωB97M-V": -27.7, "PW6B95-D3(BJ)": -42.9, "PBE0-D3(BJ)": -48.2, "r²SCAN-D4": -58.0, "range": "30.3 kJ/mol, 69% of their mean size", "signs": "agree"}}, {"no_saddle_in_DFT": "The potential has one between an intermediate with both the old and the new bonds and the product. DFT converged one from it, but its descents didn't reach those minima.", "electronic_energy_of_the_potentials_saddle_over_the_free_reactants_kJ_mol": {"ωB97M-V": -309.6, "PW6B95-D3(BJ)": -318.3, "PBE0-D3(BJ)": -324.9, "r²SCAN-D4": -318.4, "range": "15.3 kJ/mol, 5% of their mean size", "signs": "agree"}}]}, {"whole_spin": "triplet", "tries": 64, "path": "The lowest found. A lower one may exist.", "stages": [{"no_saddle_in_DFT": "On the potential the free reactants can fall together into the product with no barrier. ωB97X-D3(BJ) single points at 18 places on that approach, from +25 to -417 kJ/mol over those molecules in their lowest spins, rise by 10 kJ/mol, so there may be a barrier of up to about that, but a search from their top found no saddle of this reaction."}]}], "rates": {"whole_spin": "triplet", "no_saddle": "The methods enter only by the reaction's free energy, so their agreement says nothing of the rate's error.", "°C": [100, 200, 300, 400], "log10_rate_constant_cm3_per_molecule_and_s": {"hard spheres": [-9.4, -9.3, -9.3, -9.2]}, "ωB97M-V_log10_chance_per_collision": [0.0, 0.0, 0.0, 0.0], "ωB97M-V_limited_at_300_°C_by": "the reactants' meeting, so this is only a ceiling, and the need to line up can make the real rate far lower"}, "doubts": ["A single product has to lose its energy in collisions, so at a reactor's low pressure the rate can be far lower, or the product may fall apart in another way.", "Some of these results are doubtful; see the notes after them."], "notes_on_the_results": {"doubts": ["RuCl4 is lower as a quintet in r²SCAN-D4 (12 kJ/mol), but every method's values are for the singlet.", "A stage of the triplet path has no saddle in DFT, and its rate takes that stage to be no bottleneck.", "The rate is the triplet path's, which the reactants in their lowest spins can reach only by a change of spin. That crossing wasn't calculated, and can make it far slower."]}, "run_times": ["search over shapes, conformers and spins, with the learned potential OrbMol-v2, 3 runs (3 to 8 atoms): 13 to 44 s each on 4 vCPUs (AMD EPYC, Intel Xeon).", "ωB97X-D3(BJ) relaxations and vibrations, and single points in four functionals, in PySCF, 2 runs (5 to 8 atoms): 3,400 to 7,893 s each on 16 vCPUs (AMD EPYC).", "ωB97X-D3(BJ) relaxations and vibrations, and single points in four functionals, in PySCF (3 atoms): 13 s on 4 vCPUs (AMD EPYC).", "search for a reaction's path, with the learned potential OrbMol-v2, 3 runs (8 atoms): 131 to 224 s each on 16 vCPUs (AMD EPYC, Intel Xeon).", "ωB97X-D3(BJ) saddle search and vibrations, and single points in four functionals, in PySCF, 2 runs (8 atoms): 7,415 to 8,285 s each on 8 vCPUs (AMD EPYC, Intel Xeon).", "ωB97X-V saddle search and vibrations, and single points in four functionals, in PySCF (8 atoms): 3,259 s on 32 vCPUs (AMD EPYC).", "ωB97X-D3(BJ) relaxation of a complex, its vibrations, and single points in four functionals, in PySCF (8 atoms): 1,967 s on 8 vCPUs (AMD EPYC).", "ωB97X-D3(BJ) single points along a path, and a saddle search from its top, in PySCF (8 atoms): 4,447 s on 8 vCPUs (Intel Xeon).", "CCSD(T) in a triple-zeta basis, and MP2 in that and a quadruple-zeta one, in PySCF (5 atoms): 392 s on 8 vCPUs (AMD EPYC).", "CCSD(T) in a triple-zeta basis, and MP2 in that and a quadruple-zeta one, in PySCF (3 atoms): 7 s on 4 vCPUs (AMD EPYC).", "CCSD(T) in a triple-zeta basis, and MP2 in that and a quadruple-zeta one, in PySCF (8 atoms): 5,342 s on 16 vCPUs (AMD EPYC)."]}